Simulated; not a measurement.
{"subject": "Segregation of B to the Σ17 (530)[001] symmetric tilt boundary of Mo (bcc)", "series": ["Guests at the Σ17 (530)[001] symmetric tilt boundary of Mo (bcc), in which the guest changes", "B at the grain boundaries of Mo (bcc), in which the boundary changes", "B at the Σ17 (530)[001] symmetric tilt boundary of bcc metals, in which the host changes"], "method": "Plane-wave PAW r²SCAN, at a cutoff of 450 eV, with no spin–orbit coupling, zero-point energy or entropy. The periodic cell has 144 sites and one guest for every 0.87 nm² of the boundary, 9.5 Å from its images. Its size is fixed, and its second boundary, whose atoms are held, is 13.2 Å away. The learned potential PET-MAD proposed forms at the boundary from 62 starts. r²SCAN relaxed 6 of those forms, mostly the likeliest to be lowest. The perfect crystal, in a cell of 128 sites, was searched likewise. The starts had the guest both on sites and in holes, and an atom that it replaces goes to the perfect crystal. A guest beside a vacancy wasn't tried, and a large one may lie lower there. Relaxations ran to 0.015 eV/Å, looser than the program's default, on 4 k-points with a Gaussian smearing of 0.25 eV. Each energy is a single point on 25 k-points, at a smearing of 0.15 eV, with a search for lower electronic states, extrapolated to no smearing. In those the program solves a few k-points and interpolates to the rest, which isn't its default, and the search's trials take a coarser mesh. The other cells' meshes are about as dense. The other methods are such single points on r²SCAN's lowest structures, scaled to their own volume of Mo: PBEsol (300 eV, lengths × 0.9932) and RPBE (300 eV, lengths × 1.008). Neighbours are an element's atoms up to 1.25 times as far as its nearest. A segregation energy is a form's energy less that of the guest's lowest form in the perfect crystal, so a negative one means that the boundary binds it. Whether the guest would dissolve or precipitate isn't tested.", "known_errors": "In our tests on 14 cases in metals, twice the area moved the lowest segregation energy by 0.04 eV on average (6% of the mean size, and at most 0.20 eV), and the change in the work of separation by 0.05 eV on average (5% of the mean size, and at most 0.39 eV). Harder searches on other potentials found a form over 0.05 eV lower, in the bulk or at the boundary, in none of 40 random cases, and on the faces in 1 of 40.", "lab_check": "This sort missed its lab check, of segregation energies in metals. Differences between guests' enthalpies in one metal were off by 0.43 eV, or 139% of their measured size. The median of three of our higher-energy boundaries stood for a polycrystal. Ours is the lowest site's energy at 0 K, while a measurement is made hot, and averages over many sites.", "clean_boundary": {"method": "r²SCAN", "crystal": "bcc", "sigma": 17, "disorientation_deg": 28.07, "energy_J_m2": 2.053, "excess_volume_A": 0.22, "work_of_separation_J_m2": 4.55, "roomiest_hole_radius_A": 2.0, "roomiest_hole_radius_in_the_bulk_A": 1.76, "repeat_in_coincidence_cells": 1, "found_by": "A search of 2,924 trials on interatomic potentials, ranked by the learned PET-MAD, varied the grains' slide, the boundary's number of atoms and its repeat, at the crystal's composition. r²SCAN relaxed the lowest candidates, and this is the lowest of those that ended soundly, or the simplest that ties with it."}, "in_the_perfect_crystal": [{"form": "interstitial", "r²SCAN": {"nearest_site_of_the_clean_cell_A": 1.58, "guest_to_neighbours_A": {"Mo": [1.98, 1.98, 2.2, 2.2, 2.21, 2.21]}, "guest_Voronoi_volume_A3": 9.6, "largest_move_of_the_host_A": 0.41, "guest_Bader_charge_e": -1.09}}, {"form": "in place of Mo", "r²SCAN": {"site_without_the_guest": {"neighbours": "14 Mo at a mean 2.91 Å", "Voronoi_volume_A3": 15.6}, "guest_off_that_site_A": 0.5, "guest_to_neighbours_A": {"Mo": [2.45, 2.45, 2.45, 2.46, 2.62, 3.02, 3.02, 3.03, 3.03]}, "guest_Voronoi_volume_A3": 14.9, "largest_move_of_the_host_A": 0.05, "guest_Bader_charge_e": -0.77, "above_the_lowest_eV": 0.35}}], "at_the_boundary": [{"form": "interstitial, 0.5 Å from the plane", "such_places_per_nm2": 6.91, "r²SCAN": {"nearest_site_of_the_clean_cell_A": 1.72, "guest_to_neighbours_A": {"Mo": [2.19, 2.21, 2.26, 2.27, 2.4, 2.44, 2.55, 2.57]}, "guest_Voronoi_volume_A3": 11.0, "largest_move_of_the_host_A": 0.5, "guest_Bader_charge_e": -1.07, "segregation_energy_eV": -3.23}}, {"form": "interstitial, 1.6 Å from the plane", "such_places_per_nm2": 6.91, "r²SCAN": {"nearest_site_of_the_clean_cell_A": 1.39, "guest_to_neighbours_A": {"Mo": [2.1, 2.15, 2.16, 2.17, 2.22, 2.32]}, "guest_Voronoi_volume_A3": 10.9, "largest_move_of_the_host_A": 0.74, "guest_Bader_charge_e": -1.06, "segregation_energy_eV": -1.95}}, {"form": "interstitial, 2.7 Å from the plane", "such_places_per_nm2": 6.91, "r²SCAN": {"nearest_site_of_the_clean_cell_A": 1.12, "guest_to_neighbours_A": {"Mo": [2.12, 2.15, 2.16, 2.2, 2.23, 2.3]}, "guest_Voronoi_volume_A3": 11.0, "largest_move_of_the_host_A": 1.06, "guest_Bader_charge_e": -1.06, "segregation_energy_eV": -1.82}}, {"form": "in place of Mo, 1.8 Å from the plane (the tightest site)", "such_places_per_nm2": 6.91, "r²SCAN": {"site_without_the_guest": {"neighbours": "8 Mo at a mean 2.71 Å", "Voronoi_volume_A3": 15.4}, "guest_off_that_site_A": 0.74, "guest_to_neighbours_A": {"Mo": [2.26, 2.26, 2.39, 2.47, 2.51, 2.58, 2.65, 2.81]}, "guest_Voronoi_volume_A3": 12.9, "largest_move_of_the_host_A": 0.42, "guest_Bader_charge_e": -0.95, "segregation_energy_eV": -1.55}}, {"form": "interstitial, 0.6 Å from the plane", "such_places_per_nm2": 6.91, "r²SCAN": {"nearest_site_of_the_clean_cell_A": 1.57, "guest_to_neighbours_A": {"Mo": [2.07, 2.13, 2.14, 2.16, 2.23, 2.34]}, "guest_Voronoi_volume_A3": 10.8, "largest_move_of_the_host_A": 0.5, "guest_Bader_charge_e": -1.06, "segregation_energy_eV": -1.55}}], "lowest_form": {"segregation_energy_eV": {"r²SCAN": -3.23, "PBEsol": -3.19, "RPBE": -2.95}, "agreement": "The methods agree on the sign. In r²SCAN, PBEsol and RPBE the boundary binds the guest. They span 0.28 eV, or 9% of the largest."}, "cohesion": {"method": "The cell is parted at the weakest cut that was found for the clean boundary (others may be as weak) by 13 Å of vacuum, with a dipole correction, and relaxed. The change in the work of separation is the guest's energy on the faces less that in its lowest form at the boundary (Rice and Wang's measure), so a positive one strengthens it and a negative one embrittles it. This is ideal brittle parting, with no plasticity, and it matters only as far as the guest gathers there. r²SCAN relaxed 2 of the potential's forms on the faces.", "lab_check": "This sort passed its lab check, of the sign of a guest's effect on cohesion in metals. Most of those measurements are loose, and the size of the change is unchecked.", "with_the_guest_in_its_lowest_form_on_or_just_under_either_face": {"form": "added, in the outermost plane of a face", "r²SCAN": {"guest_to_neighbours_A": {"Mo": [2.25, 2.25, 2.25, 2.26, 2.33]}, "largest_move_of_the_host_A": 0.24, "guest_Bader_charge_e": -0.96, "change_in_work_function_eV": 0.11, "segregation_energy_eV": -3.06}, "change_in_work_of_separation_eV_per_guest": {"r²SCAN": 0.17, "PBEsol": 0.23, "RPBE": 0.21}, "at_this_coverage": {"r²SCAN": {"J_m2": 0.03, "percent_of_the_clean_work": 0.7}}, "agreement": "The methods agree on the sign. In r²SCAN, PBEsol and RPBE it raises the work of separation of the boundary. They span 0.06 eV, or 26% of the largest."}, "with_the_guest_left_where_that_cut_finds_it": "the same form"}, "structure": {"about": "The lowest form at the boundary, relaxed in r²SCAN, in Å, from the guest outwards. The boundary is normal to z.", "cell": [[9.452, 0.0, 0.0], [4.726, 9.186, 0.0], [0.0, 0.0, 26.369]], "atoms": "B 0.00 0.00 0.00; Mo -1.19 0.97 1.56; Mo 1.18 1.05 -1.55; Mo 1.56 -1.63 -0.02; Mo -1.59 -1.61 0.00; Mo -0.24 -1.15 -2.10; Mo 0.22 -1.25 2.08; Mo 1.99 0.93 1.31; Mo -1.97 1.00 -1.32; Mo 0.55 3.12 1.08; Mo -0.54 3.20 -1.10; Mo 2.91 -1.14 -2.10; Mo -0.03 -3.79 -0.05; Mo -2.93 -1.26 2.10; Mo 0.38 1.43 3.64; Mo -0.38 1.56 -3.66; Mo -3.39 -1.13 -2.07; Mo 3.37 -1.26 2.08; Mo -2.60 3.13 1.08; Mo 2.62 3.20 -1.09; Mo 1.29 -3.32 -2.53; Mo 1.24 -0.58 -4.21; Mo -1.30 -3.43 2.50; Mo -1.25 -0.73 4.20; Mo -4.23 0.95 1.33; Mo -1.86 -3.31 -2.52; Mo 4.25 1.03 -1.37; Mo 1.85 -3.43 2.49; Mo -1.92 -0.57 -4.17; Mo 1.90 -0.72 4.16; Mo -2.79 1.43 3.66; Mo 2.79 1.57 -3.67; Mo -3.19 -3.75 -0.01; Mo 3.70 3.09 1.08; Mo -1.18 3.66 3.14; Mo -4.75 -1.52 0.00; Mo 1.19 3.78 -3.14; Mo 1.97 3.63 3.11; Mo 3.52 1.42 3.61; Mo -1.96 3.76 -3.12; Mo -3.52 1.56 -3.63; Mo -0.34 -2.74 -4.73; Mo 0.33 -2.89 4.70; Mo 4.39 -0.57 -4.18; Mo -4.40 -0.72 4.17; Mo 2.81 -2.74 -4.72; Mo -4.46 -3.42 2.49; Mo -2.82 -2.89 4.70; Mo -1.21 1.97 5.79; Mo 1.21 2.15 -5.80; Mo 0.36 -0.20 6.33; Mo -0.36 -0.01 -6.35; Mo 1.94 1.97 5.78; Mo -1.94 2.14 -5.79; Mo -3.49 -2.73 -4.72; Mo -5.01 -3.31 -2.52; Mo 4.34 3.77 -3.12; Mo 5.77 3.16 -1.09; Mo 0.36 4.14 5.25; Mo -0.36 4.30 -5.27; Mo -2.80 -0.20 6.34; Mo 2.79 -0.02 -6.36; Mo 5.12 3.63 3.12; Mo 3.50 -0.20 6.33; Mo -3.51 -0.02 -6.35; Mo 1.21 -2.18 -6.88; Mo 2.79 4.30 -5.27; Mo -1.22 -2.36 6.86; Mo -6.33 -3.77 -0.10; Mo -1.94 -2.18 -6.87; Mo 1.93 -2.36 6.85; Mo 3.51 4.13 5.24; Mo 4.36 2.14 -5.79; Mo 5.08 1.97 5.78; Mo -5.97 -2.88 4.71; Mo 0.37 2.49 7.94; Mo -0.38 2.70 -7.96; Mo -4.37 -2.36 6.85; Mo -1.21 0.33 8.49; Mo 1.22 0.56 -8.48; Mo -0.38 -4.33 -7.43; Mo 0.37 -4.52 7.41; Mo 1.94 0.33 8.49; Mo -1.93 0.56 -8.48; Mo -2.78 2.49 7.94; Mo -5.09 -2.18 -6.87; Mo 2.77 2.70 -7.96; Mo 5.94 4.30 -5.27; Mo 3.52 2.49 7.93; Mo -2.78 -4.52 7.41; Mo -0.35 -1.64 -9.02; Mo 0.37 -1.83 9.02; Mo -3.53 -4.33 -7.43; Mo 6.66 4.14 5.25; Mo -4.36 0.33 8.49; Mo 4.37 0.56 -8.48; Mo 2.80 -1.64 -9.02; Mo -2.78 -1.83 9.02; Mo -3.51 -1.64 -9.02; Mo 3.52 -1.83 9.02; Mo 5.93 2.70 -7.96; Mo 1.13 -3.75 -9.62; Mo -1.17 -3.98 9.54; Mo -5.93 -4.52 7.41; Mo -2.02 -3.75 -9.62; Mo 1.98 -3.98 9.55; Mo -1.16 3.00 10.07; Mo 1.12 3.24 -10.08; Mo 1.99 3.00 10.07; Mo 0.32 0.88 10.68; Mo -0.29 1.11 -10.71; Mo -2.03 3.24 -10.08; Mo -6.68 -4.33 -7.43; Mo -2.83 0.88 10.68; Mo 2.86 1.11 -10.71; Mo 1.33 -1.03 -11.05; Mo -4.32 -3.98 9.55; Mo -1.82 -1.03 -11.05; Mo 3.47 0.87 10.68; Mo -1.26 -1.32 11.14; Mo -3.44 1.11 -10.71; Mo 1.89 -1.32 11.14; Mo 4.27 3.24 -10.08; Mo -5.17 -3.75 -9.62; Mo 5.14 3.00 10.07; Mo -4.41 -1.32 11.14; Mo -4.97 -1.03 -11.05; Mo 0.50 -3.49 11.77; Mo -0.70 -3.27 -12.01; Mo -2.65 -3.49 11.77; Mo 0.54 3.56 12.11; Mo 2.45 -3.27 -12.01; Mo -0.65 3.71 -12.13; Mo -2.61 3.56 12.11; Mo 2.50 3.71 -12.13; Mo -3.85 -3.27 -12.01; Mo 3.69 3.56 12.11; Mo 0.13 -0.88 -13.18; Mo -1.49 1.32 13.06; Mo 1.66 1.32 13.06; Mo -3.02 -0.88 -13.18; Mo -5.80 -3.49 11.77; Mo 3.29 -0.88 -13.18; Mo 5.65 3.71 -12.13; Mo 4.81 1.32 13.06"}, "run_times": ["relaxations with the learned potential PET-MAD, which propose the guest's sites, 3 runs (128 to 144 atoms): 59 to 254 s each on 16 vCPUs (AMD EPYC, Intel Xeon).", "r²SCAN relaxation, 15 runs (128 to 145 atoms): 170 to 802 s each on 8 vCPUs (AMD EPYC).", "r²SCAN single point, with a search for lower electronic states, in the DFT code, 2 runs (128 to 144 atoms): 340 to 1,396 s each on 16 vCPUs (AMD EPYC).", "r²SCAN single point, with a search for lower electronic states, in the DFT code (129 atoms): 31 s on one H100.", "r²SCAN single point, with a search for lower electronic states, in the DFT code, 8 runs (128 to 145 atoms): 36 to 78 s each on one H200.", "PBEsol stresses of the perfect crystal, for its lattice, in the DFT code (1 atoms): 5 s on 16 vCPUs (AMD EPYC).", "PBEsol single point, with a search for lower electronic states, in the DFT code, 5 runs (129 to 145 atoms): 23 to 33 s each on one H200.", "PBEsol single point, with a search for lower electronic states, in the DFT code (128 atoms): 144 s on 16 vCPUs (AMD EPYC).", "RPBE stresses of the perfect crystal, for its lattice, in the DFT code (1 atoms): 4 s on 16 vCPUs (AMD EPYC).", "RPBE single point, with a search for lower electronic states, in the DFT code (129 atoms): 24 s on one H100.", "RPBE single point, with a search for lower electronic states, in the DFT code (128 atoms): 100 s on 16 vCPUs (AMD EPYC).", "RPBE single point, with a search for lower electronic states, in the DFT code, 4 runs (144 to 145 atoms): 22 to 32 s each on one H200.", "r²SCAN relaxation, in which at least one calculation stopped for want of memory: 581 s on 8 vCPUs (AMD EPYC).", "r²SCAN relaxation (144 atoms): 20 s on one H200.", "r²SCAN relaxation, 3 runs (144 to 145 atoms): 409 to 570 s each on 16 vCPUs (AMD EPYC, Intel Xeon)."]}